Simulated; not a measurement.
{"formula": "Y6NiIr", "space_group": "Pmc2_1", "property": "a calculation that gave no result", "of": {"calculation": "the spins' linear response", "settings": {"transition": "Curie", "functional": "r2SCAN"}}, "method": {"name": "the spins' linear response, for the crystal as relaxed in r²SCAN", "program": "dft"}, "caution": "The crystal's structure or ground state is in some doubt; see the notes after the results.", "structure": {"cell": {"a": 9.606, "b": 6.392, "c": 7.037}, "sites": [["Y", "2a", 0, 0.1085, 0], ["Y", "2b", 0.5, 0.3879, 0.0741], ["Y", "4c", 0.1831, 0.4269, 0.3671], ["Y", "4c", 0.3158, 0.0688, 0.7109], ["Ni", "2a", 0, 0.3046, 0.6539], ["Ir", "2b", 0.5, 0.2021, 0.4213]], "relaxed_in": "r²SCAN", "starting_structure": "a guess, made by putting other elements into another crystal's structure, and relaxing or resizing it with learned potentials"}, "ground_state": {"method": "r²SCAN", "program": "dft", "energy_above_hull_meV_per_atom": 8, "magnetic_order": "ferromagnetic"}, "notes_on_the_results": {"notes": ["The calculation in r²SCAN gave no ordering temperature. The response couldn't be completed, as happens where a moment dies on the finer mesh or the state is unstable, so there are no values.", "The remaining notes are on the crystal's structure and ground state.", "DFT often gives a metal weak moments that the real one lacks, so this one's may not be real."]}, "run_times": {"this_calculation": ["r²SCAN single point (16 atoms, 36 k-points, spin-polarised, light settings): 45 s on 4 vCPUs (AMD EPYC).", "r²SCAN single point with exchange couplings, stopped by an error (16 atoms, 240 k-points, spin-polarised): 11 min on 16 vCPUs (AMD EPYC).", "Together these used 2.9 vCPU-hours."]}}